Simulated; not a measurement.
{"property": "nucleation of a metal on a surface: a small cluster, flat against heaped", "metal": "Sb", "atoms": 6, "substrate": "Ru(0001), with a full layer of H in fcc hollows", "series": ["Sb clusters on Ru(0001), with a full layer of H in fcc hollows, by the number of atoms", "Clusters of 6 atoms on Ru(0001), with a full layer of H in fcc hollows, by the metal", "Clusters of 6 Sb atoms, by the substrate"], "slab": "The slab was cut from the bulk crystal, with 4 atomic layers. The lowest 2 are held at the bulk's places. Its cell has 80 atoms.", "method": "Plane-wave PAW DFT, with a dipole correction, a 3×3 k-mesh and 0.15 eV of Gaussian smearing, from which the energies are extrapolated to none. r²SCAN+rVV10 (cutoff 510 eV) chose the structures. RPBE (510 eV) and PBEsol (510 eV) relaxed those again wherever they give a value, with no wider search. All are on r²SCAN+rVV10's lattice. In the DFT code each final energy had a search for lower electronic states with collinear spins, which doesn't try every magnetic order. There is no spin–orbit, zero-point or thermal term, and no vibrations were calculated. The free atom is in each method's lowest state, which needn't be the real atom's.", "search": "The learned potentials PET-MAD-S v1.6.0 and PET-OMat-S v1.0.0 (with D3) and a third one relaxed 530 random, grown and altered starts, and any that split or came within 4.3 Å of its periodic image was dropped. r²SCAN+rVV10 at 450 eV on a 2×2 k-mesh shifted off Γ began to relax 23 of their low structures, and went on with 8, of which 5 had the full settings. A potential also chose some of the relaxations' steps, but every structure here ends on DFT's own forces (at most 0.06 eV/Å, or 0.08 in the other relaxed methods).", "definitions": "A cluster is heaped if an atom sits on top of others, or stands over 1.2 Å above one and clearly further from the slab, so an upright one counts. Any other is called flat, and can be tilted, puckered or even three-dimensional. Either may be a saddle. One under which a bond of the slab has parted counts apart, as reacted. Reactions, alloying and defects weren't searched for. But for their difference, the energies are of the lower of flat and heaped, and a positive binding is a gain.", "known_errors": "This method missed our own marks against measurements. In r²SCAN+rVV10, dimers' binding on metals had a median error of 47% (0.09 eV; always guessing the measured median gives 34%), too strong in 6 of 14, with the right sign in 10 of 11 changes over 0.1 eV. Lone atoms' binding, nearly all on metals, had a median error of 26% (0.53 eV; always guessing the measured median gives 15%), too strong in 21 of 26, with the right sign in 48 of 62 changes over 0.1 eV. Whether the flat cluster of six is the lower gave the observed wetting in 50 of 59 pairs, and wrongly said 'wets' in 9 and 'does not wet' in 0, while guessing that metals alone are wetted gets 50. No nitride, silica or passivated face was among these. A search of twice the effort from another seed, on 25 random pairs of this sort, ended over 0.1 eV lower for 8 of 129 structures and as much higher for 1 (by at most 1.2 eV, or 11% of that one's binding against free atoms). It found 6 forms that the first hadn't, and missed 3. With a denser mesh (and a metal one layer thicker) or a wider sheet, the binding per atom of 12 clusters of four against free atoms moved by at most 0.09 eV (2%). Heaped less flat moved by at most 0.11 eV (10% of its mean size), but for one case whose new search missed the lowest heap, by 2.0 eV.", "doubts": ["Some of these results are doubtful; see the notes after them."], "structures_in_r²SCAN+rVV10": {"surface_cell_ang": [[10.79, 0.0], [-5.39, 9.34]], "flat": {"shape": "planar", "raised_atoms": 0, "distances_between_neighbours_ang": [3.02, 3.03, 3.08, 3.08, 3.2, 3.21, 3.32, 3.44], "each_atom's_nearest_in_the_slab_ang": ["Ru 2.74, Ru 2.75, Ru 2.75, H 3.01, H 3.02", "Ru 2.61, Ru 2.64, H 2.69, Ru 2.71, H 2.75, H 2.94", "Ru 2.61, Ru 2.64, H 2.69, Ru 2.71, H 2.75, H 2.94", "H 2.17, H 2.32, Ru 2.76, Ru 2.84, Ru 3.17", "H 2.17, H 2.32, Ru 2.76, Ru 2.84", "H 2.17"], "heights_over_the_clean_slab's_highest_atom_but_H_ang": [2.47, 2.28, 2.28, 2.53, 2.53, 2.8], "largest_move_of_a_slab_atom_but_H_ang": 0.37, "bader_charge_e": 1.49, "atoms'_Hirshfeld_moments_muB": [0.0, 0.0, 0.0, 0.0, 0.0, 0.0], "moment_of_the_cell_muB": 0.0, "work_function_eV": 4.29, "binding_within_the_cluster_lifted_off_and_frozen_eV": 7.86, "binding_of_that_frozen_cluster_to_the_slab_eV": 9.37, "distance_to_its_periodic_image_ang": 4.9, "atoms_from_its_middle_ang": ["Sb 0.00 -0.25 -0.01", "Sb -1.66 -2.99 -0.20", "Sb 1.66 -2.99 -0.20", "Sb -2.53 1.52 0.05", "Sb 2.52 1.52 0.05", "Sb 0.00 3.17 0.32"], "nearest_slab_atoms_ang": ["H 0.00 4.44 -1.45", "H 1.22 1.99 -1.62", "H -1.22 1.99 -1.62", "H -4.25 1.94 -1.44", "H 4.24 1.95 -1.45", "H -2.83 -0.57 -1.38", "H 2.83 -0.56 -1.38", "Ru 1.37 -4.35 -2.41", "Ru -1.37 -4.35 -2.41", "Ru -2.74 -1.99 -2.39", "Ru 2.74 -1.99 -2.39", "H -2.67 -5.15 -1.44", "H 2.67 -5.15 -1.44", "Ru 0.00 -2.01 -2.11", "H -4.11 -2.71 -1.42", "H 4.11 -2.71 -1.42", "Ru 1.41 0.37 -2.30", "Ru -1.40 0.37 -2.30", "Ru -2.72 2.69 -2.45", "Ru 2.73 2.69 -2.44", "Ru 0.00 2.81 -2.49", "H 0.00 -5.16 -1.43", "Ru -4.06 0.35 -2.47", "H 1.29 -2.70 -3.34", "H -1.28 -2.70 -3.35", "Ru 4.07 0.35 -2.47", "H 0.00 -0.46 -3.27"]}, "heaped": {"shape": "three-dimensional", "raised_atoms": 1, "distances_between_neighbours_ang": [2.9, 2.91, 2.92, 3.14, 3.14, 3.24, 3.25, 3.25, 3.48, 3.48], "each_atom's_nearest_in_the_slab_ang": ["Ru 2.69, Ru 2.69, Ru 2.70, H 2.77, H 2.88, H 2.98", "Ru 2.71, Ru 2.72, Ru 2.72, H 2.83, H 2.84", "Ru 2.68, Ru 2.69, Ru 2.70, H 2.77, H 2.88, H 2.98", "H 2.61, Ru 2.65, Ru 2.65, H 2.68, Ru 2.70", "Ru 2.65, Ru 2.65, H 2.68, Ru 2.70, H 3.04", "Ru 4.39"], "heights_over_the_clean_slab's_highest_atom_but_H_ang": [2.42, 2.5, 2.42, 2.3, 2.3, 4.59], "largest_move_of_a_slab_atom_but_H_ang": 0.5, "bader_charge_e": 1.3, "atoms'_Hirshfeld_moments_muB": [0.0, 0.0, 0.0, 0.0, 0.0, 0.0], "moment_of_the_cell_muB": 0.0, "work_function_eV": 4.39, "binding_within_the_cluster_lifted_off_and_frozen_eV": 9.69, "binding_of_that_frozen_cluster_to_the_slab_eV": 7.69, "distance_to_its_periodic_image_ang": 4.5, "atoms_from_its_middle_ang": ["Sb 1.62 1.65 -0.34", "Sb 0.00 -1.43 -0.25", "Sb -1.62 1.65 -0.34", "Sb -3.13 -1.23 -0.45", "Sb 3.13 -1.22 -0.45", "Sb 0.00 0.58 1.84"], "nearest_slab_atoms_ang": ["H -5.39 -0.93 -1.73", "Ru 4.07 -0.22 -2.71", "Ru -4.07 -0.22 -2.71", "Ru 2.72 -2.59 -2.69", "Ru -2.72 -2.59 -2.69", "H -4.05 -3.41 -1.70", "H 4.05 -3.42 -1.70", "Ru -2.74 2.15 -2.72", "Ru 2.75 2.16 -2.72", "Ru -1.39 -0.22 -2.25", "Ru 1.39 -0.22 -2.26", "Ru 0.00 2.19 -2.43", "Ru 0.00 -2.63 -2.68", "H -2.73 3.76 -1.75", "H 2.73 3.76 -1.75", "H 1.40 -3.42 -1.71", "H -1.40 -3.42 -1.71", "H -4.13 1.35 -1.72", "H 4.14 1.35 -1.72", "H 0.00 3.78 -1.65", "H -2.57 -0.95 -3.58", "H 2.57 -0.95 -3.58", "H -1.28 1.27 -3.53", "H 1.28 1.26 -3.53", "H 0.00 -0.92 -3.45"]}, "reacted": {"shape": "planar", "distances_between_neighbours_ang": [3.09, 3.11, 3.13, 3.16, 3.32, 3.42, 3.63], "each_atom's_nearest_in_the_slab_ang": ["H 2.47, Ru 2.67, H 2.68, Ru 2.69, Ru 2.78", "H 2.53, Ru 2.59, Ru 2.65, H 2.67, Ru 2.84, H 2.84", "H 2.24, Ru 2.67, Ru 2.70, Ru 2.85", "H 2.54, Ru 2.65, Ru 2.72, Ru 2.72, H 2.79", "H 2.35, H 2.47, Ru 2.61, Ru 2.63, H 2.69, Ru 2.85", "Ru 2.62, Ru 2.62, Ru 2.65, H 2.69, H 2.73, H 2.87"], "heights_over_the_clean_slab's_highest_atom_but_H_ang": [2.38, 2.35, 2.31, 2.25, 2.24, 2.32], "slab_bonds_parted": {"H–Ru": 7}, "largest_move_of_a_slab_atom_but_H_ang": 0.59, "bader_charge_e": 1.73, "atoms'_Hirshfeld_moments_muB": [0.0, 0.0, 0.0, 0.0, 0.0, 0.0], "moment_of_the_cell_muB": 0.0, "work_function_eV": 4.31, "distance_to_its_periodic_image_ang": 4.6, "atoms_from_its_middle_ang": ["Sb 0.72 0.85 0.07", "Sb -0.97 -2.37 0.04", "Sb -3.51 -0.61 0.00", "Sb -2.13 2.19 -0.06", "Sb 3.56 2.10 -0.07", "Sb 2.34 -2.16 0.01"], "nearest_slab_atoms_ang": ["H -4.93 0.41 -1.39", "H 3.83 0.02 -1.13", "H -0.99 -0.25 -1.35", "H 1.91 3.58 -1.17", "H -4.43 2.33 -1.14", "Ru -0.77 -3.51 -2.27", "Ru 3.28 3.48 -2.27", "Ru 3.29 -1.18 -2.22", "Ru 1.94 -3.52 -2.19", "Ru 4.58 1.20 -2.32", "Ru -2.10 3.50 -2.36", "Ru 0.61 -1.15 -1.72", "Ru 1.96 1.22 -2.26", "H -2.23 -4.25 -1.38", "Ru -2.18 -1.19 -2.24", "H 0.32 3.40 -0.64", "H 4.69 -1.96 -1.29", "H 4.75 4.19 -1.28", "Ru -4.78 -1.19 -2.31", "H -3.58 -3.24 -0.67", "Ru -3.46 1.19 -2.21", "Ru -0.79 1.27 -2.23", "H 3.36 -4.32 -1.30", "H 1.23 -4.71 -1.07", "H 1.88 -1.94 -3.18", "H -0.68 -1.87 -3.17", "H 0.57 0.31 -3.17"]}}, "lone_adatom": {"binding_against_the_free_atom_eV": {"r²SCAN+rVV10": 3.37, "RPBE": 2.6, "PBEsol": 3.71}, "in_r²SCAN+rVV10": {"each_atom's_nearest_in_the_slab_ang": ["Ru 2.63, Ru 2.63, Ru 2.63, H 2.94, H 2.94, H 2.94"], "heights_over_the_clean_slab's_highest_atom_but_H_ang": [2.2], "largest_move_of_a_slab_atom_but_H_ang": 0.1, "bader_charge_e": 0.38, "atoms'_Hirshfeld_moments_muB": [0.0], "moment_of_the_cell_muB": 0.0, "work_function_eV": 4.8}}, "free_atom's_unpaired_electrons": {"r²SCAN+rVV10": 3.0, "RPBE": 3.0, "PBEsol": 3.0}, "clean_slab_in_r²SCAN+rVV10": {"work_function_eV": 5.06}, "other_runs": "Those of the lone adatom, the clean slab and the other references are in this pair's record of two atoms, and each smaller cluster's in its own.", "notes_on_the_results": {"doubts": ["The lone adatom has pushed an H beneath the metal's top layer. So a binding against lone adatoms counts that gain for every one of them, and doesn't say how atoms bind when they meet on the intact surface.", "With 6 Sb, a flat structure that was about 1.1 eV lower on the rough settings didn't keep that form as it was relaxed further. So the flat one that is left lies high, and the energies that would rest on it are left out.", "With 5 and 6 Sb a learned potential gave a lower structure that came too near its periodic image, such as an endless chain, so a larger cell may hold a lower and longer shape.", "With 6 Sb a reacted structure lies lower in r²SCAN+rVV10, so the intact ones that the energies use are only metastable."]}, "run_times": ["relaxations with a learned potential, and not DFT, 5 runs (86 atoms): 1 to 26 s each on one shared H100.", "search for a cluster's structures on the learned potential PET-MAD-S v1.6.0 (86 atoms): 376 s on 8 vCPUs (Intel Xeon).", "search for a cluster's structures on the learned potential PET-OMat-S v1.0.0 (86 atoms): 319 s on 8 vCPUs (Intel Xeon).", "r²SCAN+rVV10 points of a first look at a cluster, in the DFT code, 7 runs (86 atoms): 10 to 12 s each on one H100.", "r²SCAN+rVV10 points of a first look at a cluster (first steps chosen on PET-MAD-S v1.6.0, corrected to them), in the DFT code, 7 runs (86 atoms): 17 to 24 s each on one H100.", "r²SCAN+rVV10 points of a first look at a cluster (first steps chosen on PET-OMat-S v1.0.0, corrected to them), in the DFT code, 9 runs (86 atoms): 15 to 21 s each on one H100.", "r²SCAN+rVV10 points that relax a cluster (first steps chosen on PET-MAD-S v1.6.0, corrected to them), in the DFT code (86 atoms): 32 s on one H100.", "r²SCAN+rVV10 points that relax a cluster (first steps chosen on PET-OMat-S v1.0.0, corrected to them), in the DFT code, 3 runs (86 atoms): 29 to 37 s each on one H100.", "r²SCAN+rVV10 points that relax a cluster, with the search for lower states (first steps chosen on PET-OMat-S v1.0.0, corrected to them), in the DFT code, 3 runs (86 atoms): 45 to 46 s each on one H100.", "r²SCAN+rVV10 points that relax a cluster, with the search for lower states (first steps chosen on PET-MAD-S v1.6.0, corrected to them), in the DFT code (86 atoms): 45 s on one H100.", "r²SCAN+rVV10 points that relax a cluster, with the search for lower states, in the DFT code (86 atoms): 42 s on one H100.", "RPBE points that relax a cluster, with the search for lower states (first steps chosen on PET-OMat-S v1.0.0, corrected to them), in the DFT code, 2 runs (86 atoms): 34 to 35 s each on one H100.", "PBEsol points that relax a cluster, with the search for lower states (first steps chosen on PET-OMat-S v1.0.0, corrected to them), in the DFT code, 2 runs (86 atoms): 30 to 46 s each on one H100.", "r²SCAN+rVV10 single points of a cluster lifted off its slab, with the search for lower states, in the DFT code, 2 runs (6 atoms): 18 to 24 s each on one H100."]}